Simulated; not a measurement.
{"series": "Adsorption of compounds of W on amorphous Si₃N₄ with 4.3 NH₂ and 4.3 NH per nm²", "what_changes": "the ligands", "about": "These values are gathered from the members' own records, and the series may have further members that aren't given here. A pair of members is compared in the methods that have both. The methods disagree on it if two put it in opposite orders, each by more than any stated margin, and it's otherwise too close to tell if one is within that margin. Signs are counted likewise. A percentage is null where the mean size is within the margin. Agreement between methods doesn't show that they're right.", "quantities": [{"quantity": "adsorption energy, in eV", "methods_and_checks": ["Plane-wave PAW DFT, with one adsorbate in a periodic slab's cell. A learned potential proposed the poses, r²SCAN+rVV10 relaxed the best, and the other functionals took its lowest structure, which they relaxed again on metals and left as it was elsewhere, so another form may be lower in them. Each value is for the lowest structure found in which the adsorbate stays whole, counted from the clean slab and the free adsorbate, and is negative for binding. A member that reacted in every start, or in effect in its lowest structure, is missing. Reactions weren't searched for and no barrier was calculated, so a member with no remark on a lower product may be only metastable too. Members can also differ in their cell, as each one's coverage shows, and unlike surfaces in their slab's thickness and in how fully they're ended."], "members": [{"member": "WCl5", "note": "0.9 per nm²; W bonded to the surface's N at 1.90 Å, hydrogen-bonded, with 1 N–H bond of the slab opened; counted from a metastable form of the clean slab; its class is unchecked against measurements", "r²SCAN+rVV10": -2.59, "rev-vdW-DF2": -2.38, "RPBE-D3": -2.51, "HSE06-D3": -2.95, "ωB97M-V": -2.71}, {"member": "WF6", "note": "0.9 per nm²; W bonded to the surface's N at 2.18 Å, hydrogen-bonded, with 1 W–F bond much stretched; counted from a metastable form of the clean slab; its class is unchecked against measurements; its own record has a doubt", "r²SCAN+rVV10": -1.37, "rev-vdW-DF2": -1.05, "RPBE-D3": -0.73, "HSE06-D3": -1.27, "ωB97M-V": -1.33}, {"member": "W(CO)6", "note": "0.9 per nm²; no bond to the surface; counted from a metastable form of the clean slab; the search also met a lower product of a reaction, at -1.20 eV in r²SCAN+rVV10; its class is unchecked against measurements", "r²SCAN+rVV10": -0.58, "rev-vdW-DF2": -0.47, "RPBE-D3": -0.61, "HSE06-D3": -0.72, "ωB97M-V": -0.63}, {"member": "W(NtBu)2(NMe2)2", "note": "0.4 per nm²; W bonded to the surface's N at 2.27 Å, with 1 W–N bond much stretched, with 1 N–H and 1 Si–N bonds of the slab opened; counted from another form of the clean slab, 0.09 eV below its first in r²SCAN+rVV10; counted from a metastable form of the clean slab; its class is unchecked against measurements; its own record has a doubt", "r²SCAN+rVV10": -1.43, "rev-vdW-DF2": -1.15, "RPBE-D3": -1.33, "HSE06-D3": -1.55, "ωB97M-V": -1.62}], "agreement": {"margin": 0.05, "all methods": {"on_each_member's_sign": {"agree": 4, "disagree": 0}, "on_each_pair's_order": {"agree": 6, "disagree": 0}}, "rev-vdW-DF2 against r²SCAN+rVV10": {"on_each_member's_sign": {"agree": 4, "disagree": 0}, "on_each_pair's_order": {"agree": 6, "disagree": 0}, "mean_difference": 0.23, "mean_absolute_difference_as_percent_of_the_mean_size": 15.4, "mean_absolute_difference_in_changes_between_members_as_percent_of_their_mean_size": 11.5}, "RPBE-D3 against r²SCAN+rVV10": {"on_each_member's_sign": {"agree": 4, "disagree": 0}, "on_each_pair's_order": {"agree": 6, "disagree": 0}, "mean_difference": 0.198, "mean_absolute_difference_as_percent_of_the_mean_size": 14.2, "mean_absolute_difference_in_changes_between_members_as_percent_of_their_mean_size": 33.3}, "HSE06-D3 against r²SCAN+rVV10": {"on_each_member's_sign": {"agree": 4, "disagree": 0}, "on_each_pair's_order": {"agree": 6, "disagree": 0}, "mean_difference": -0.13, "mean_absolute_difference_as_percent_of_the_mean_size": 12.1, "mean_absolute_difference_in_changes_between_members_as_percent_of_their_mean_size": 23.0}, "ωB97M-V against r²SCAN+rVV10": {"on_each_member's_sign": {"agree": 4, "disagree": 0}, "on_each_pair's_order": {"agree": 6, "disagree": 0}, "mean_difference": -0.08, "mean_absolute_difference_as_percent_of_the_mean_size": 6.7, "mean_absolute_difference_in_changes_between_members_as_percent_of_their_mean_size": 12.5}}}]}